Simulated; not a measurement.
{"formula": "Fr2LiGdAt6", "space_group": "Fm-3m", "property": "orbital make-up of the electronic states", "method": {"name": "r²SCAN+rVV10, with Löwdin's projections of the states", "program": "our DFT code", "known_error": "In our tests on 61 crystals, our DFT code and VASP agreed within 0.05 eV on a centre and 1 point on a share nine times in ten, but another choice of orbitals often changes a share by 10 to 60% of itself, and typically moves a centre by 0.1 eV, or by 0.3 for an early metal's d and 0.7 for a metal's p."}, "notes": ["Our DFT code projects the states on free atoms' orbitals, made orthogonal by Löwdin's method, and our own script averages over energy, so counts and shares are approximate.", "A shell's centre is the mean energy of the middle 80% of its filled states, over all its element's atoms, and its marks are the means around their 10% and 90% points. Its count includes its share of the bonds, so a formally empty shell has one too.", "r²SCAN puts Gd's filled 4f states about 3 eV too high, and its empty ones too low.", "Energies are from the valence-band top, and states are counted down to −12 eV, or −17 for Gd 5d and At 6p. A shell may have gaps between its marks, so its centre is a mean and needn't be a level. Weight in a distant band can pull a mark far out, and the centre too.", "The shares of the highest filled and the lowest empty state are means over any states that are degenerate with them. Those within 0.3 eV can differ, since a flatter band nearby can outweigh that state.", "The rest of the states lies in shells that aren't named, such as most elements' outer s, or in no orbital, as between the atoms. Most metals' empty p shells aren't projected on, so their neighbours' counts and shares take in part of that weight.", "The d shell of Gd is wide enough to take in part of the neighbours' states, so its weight in the filled states can be too high.", "These states are calculated without spin–orbit coupling, which would split At 6p and Gd 4f.", "The remaining notes are on the crystal's structure and ground state.", "Nearly all the compounds of At and Fr from which the hull is built are copies of like elements' compounds, so a missing competing phase is likelier than usual.", "Spin–orbit coupling, left out unless a result names it, is strong in At. In our r²SCAN tests it raised four astatides' formation energies by 0.2 eV per At atom, lowered KAtF₄'s by as much, and narrowed the astatides' gaps by up to 0.9 eV.", "The gap in r²SCAN+rVV10 is typically 20 to 30% too narrow, by our tests.", "With spin–orbit coupling a gap in r²SCAN+rVV10 is usually too narrow, so it needn't be nearer the real one than the gap without.", "r²SCAN+rVV10 can choose the wrong magnetic order, or give one to a crystal that really has none."], "caution": "The crystal's structure or ground state is in some doubt; see the notes after the results.", "structure": {"cell": {"a": 12.26}, "sites": [["Fr", "8c", 0.25, 0.25, 0.25], ["Li", "4a", 0, 0, 0], ["Gd", "4b", 0.5, 0.5, 0.5], ["At", "24e", 0.2462, 0, 0]], "relaxed_in": "r²SCAN+rVV10", "starting_structure": "a guess, made by putting other elements into another crystal's structure, with its cell estimated from like compounds, by learned potentials and a fit to DFT's volumes"}, "values": {"filled_shells": {"Gd 5d": {"electrons_per_atom": 1.9, "centre_eV": -2.27, "lower_mark_eV": -10.0, "upper_mark_eV": -1.0}, "Gd 4f": {"electrons_per_atom": 7.1, "centre_eV": -4.94, "lower_mark_eV": -5.0, "upper_mark_eV": -4.9}, "At 6p": {"electrons_per_atom": 5.5, "centre_eV": -1.37, "lower_mark_eV": -2.6, "upper_mark_eV": -0.4}}, "shares_within_0.3_eV_of_the_valence_band_top_percent": {"At 6p": 99, "the rest": 1}, "shares_within_0.3_eV_of_the_conduction_band_bottom_percent": {"Gd 4f": 98, "At 6p": 1, "the rest": 1}, "shares_of_the_highest_filled_state_percent": {"At 6p": 100}, "shares_of_the_lowest_empty_state_percent": {"Gd 4f": 99, "the rest": 1}}, "ground_state": {"method": "r²SCAN+rVV10", "program": "our DFT code", "energy_above_hull_meV_per_atom": 5, "magnetic_order": "antiferromagnetic", "kind_of_order_is_decided_in_this_method": false}, "notes_on_the_results": {"notes": ["The remaining notes are on the crystal's structure and ground state.", "The magnetic order is undecided, since the lowest states are too close to rank with confidence. The spins lie 8.7 Å or more apart and hardly couple, so they would be paramagnetic at all but the lowest temperatures.", "The ground state's band edges weren't searched for again with spin–orbit coupling, so its gap with that may be too wide."]}, "run_times": {"this_property": ["Our DFT code, r²SCAN+rVV10 single point with density of states (20 atoms, 4×4×4 k-mesh, 8×8×8 k-mesh for the density of states, spin-polarised): 8.6 min on 16 vCPUs (Intel Xeon)."]}}